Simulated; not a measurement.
{"series": "Thermal ALD from MoF6 and N2H4", "what_changes": "the film or its face", "about": "These values are gathered from the members' own records, and the series may have further members that aren't given here. A pair of members is compared in the methods that have both. The methods disagree on it if two put it in opposite orders, each by more than any stated margin, and it's otherwise too close to tell if one is within that margin. Signs are counted likewise. A percentage is null where the mean size is within the margin. Agreement between methods doesn't show that they're right.", "quantities": [{"quantity": "the lowest temperature at which the film grows, limited or not, in K", "methods_and_checks": ["Our own mean-field simulations of thermal ALD on one face of the film, every 25 °C from 50 to 650 °C, with rate constants from plane-wave DFT: rev-vdW-DF2's structures and vibrations, and each functional's single points. Doses are 10 Pa of the precursor for 2 s and 100 Pa of each co-reactant for 10 s. optB88-vdW is close kin to rev-vdW-DF2, and RPBE has no dispersion, which can give a molecule a false barrier to landing. The model has only the film's own surface and buries free carbon only where a quantity says so, so it can miss the decomposition that ends a real window. It assumes that by-products never return, so that an uphill cycle can run, that a dose of Si or B limits itself, and that just one layer of a compound film can react in a cycle, and mixes freely. It also assumes that H and a co-reactant's own species don't crowd the precursor's, though in DFT's layers they do. Many windows rest on that, so a note gives rev-vdW-DF2's value with shared crowding where it differs. Each cycle has its own list of steps, whose choice can change a carbon-bearing precursor's growth hundreds of times, and decide whether there is any. A full layer can jam, since a step's products need their whole size in it, which can give a false lack of growth. Growth can be very sensitive to those sizes: making one residue 7% smaller cut one cycle's a hundredfold, and giving fragments that differ only in H their own sizes, in place of one, moved some onsets by over 200 K, in several functionals alike. Growth counts as the film's where it's near its composition, the precursor doesn't go on depositing with its residues, and no one foreign solid stays favoured, with over one atom a nm² of its foreign elements on the face, through all the doses (in unlimited growth, the precursor's) of the last cycle, or of most of the last ones where they swing. One usually is after some dose, so a real film may be impure. Growth doesn't count as self-limited where a longer dose of the precursor, or of a co-reactant with Al or Zn, was found to raise the deposit steeply, to several layers. All four functionals put every checked deposition from a halide, a carbonyl or RuO4 too far uphill, by about half of its enthalpy's mean size, so a lack of growth, or etching, may be false even where they agree. This model missed our pass mark against published processes (70% of each outcome right, and temperatures within 50 K, better than guessing their median and 75% in order). So did an earlier version, whose cases guided its changes. It ran at its own doses, on flat faces, and is fitted to no case, but wasn't built blind to any. Growth counted, self-limited or not, at any temperature that the paper tried, unless one foreign solid stayed favoured. The figures are rev-vdW-DF2's. Its new cases are too few for a pass. Of 6 processes that grew the metal, it grew it in 3, but all of those are just old cases with one more dose. In 6 that grew an oxide or a nitride, it grew no metal, but nothing else either. For 7 precursors, its temperatures of decomposition were a mean 219 K from the published ones (42% of the absolute temperature; +162 K with its sign), or 120 K (23%; +40 K) if their carbon can become graphite, against 85 K for guessing their median. Many of the published ones are only upper bounds, and one is disputed. On the old cases, which are no test of the changes, it grew the metal in 19 of the 24 that did (RPBE in 4, and rev-vdW-DF2 in 2 if every adsorbate crowds every other), and wrongly in 3 of the 11 that didn't. It was off by 78 K (16%; +58 K) in 18 lowest reported temperatures of growth, against 47 K for guessing, and by 267 K (50%; +255 K) in 8 of decomposition, or 126 K (24%; +37 K) with graphite, against 86 K. Temperatures outside 50 to 650 °C count as those ends, and without graphite 9 of the 15 precursors didn't decompose below 650 °C. Most of the processes that grew the metal burn the ligands of Ru, Rh or Ir, and none confirms the model's growth from a chloride, or of a silicide or an aluminide. The model also missed our pass mark on published processes for Co, Cu, Ni, Pt, W and four nitrides, with no silicide or aluminide among them. They were listed beforehand, but the model was then changed after runs on closely related cycles, and a few weren't calculated. In rev-vdW-DF2 it grew the metal in 13 of 15 that did (7 if every adsorbate crowds every other, and 4 in RPBE), though two of those were only a Cu precursor's own decomposition. The count stayed at 13 until more of nitrogen's steps were added, which made it 14, but that came after these results had been seen, so the gain is no test. It grew the metal in just 2 of 12 more that had been set aside as poorer tests. It grew a conducting nitride in 2 of 10 that did, and only from 450 °C. Of 28 that gave an oxide, another nitride or nothing, it wrongly grew the conductor in 11 (4 with that crowding), and nothing in 14. With O₂ or O₃ as the only co-reactant, all 12 processes of Co, Cu, Ni and W really gave oxides, but it gave the metal in 7. It was off by a mean 122 K (23% of the absolute temperature; +89 K with its sign) in 11 lowest reported temperatures of growth, most of all on the nitrides, against 79 K for guessing their median. In 11 temperatures of decomposition, many only bounds and none on Cu or Ni, it was off by 264 K (51%; +264 K), or 135 K (26%; +84 K) with graphite, against 66 K. Those figures count as 650 °C the 2 that didn't grow below that, and the 7 that didn't decompose (1 with graphite)."], "members": [{"member": "Mo(110)", "note": "None up to 923 K in RPBE. With shared crowding, none. The cycles already deposit from 723 K in rev-vdW-DF2 (solid Mo2N), and only the favouring of that solid keeps this from counting. How much of it would form wasn't calculated. Up to 400 °C the film is etched as MoF4 in only some functionals (325 to 400 °C in RPBE), so that may be their error. Near or below the simulated amounts of NH* and N*, DFT's layers rebuild the face or react, so their saturation is unsure, and a real face may go on reacting.", "rev-vdW-DF2": 748.0, "r²SCAN+rVV10": 798.0, "optB88-vdW": 773.0}, {"member": "Mo(111)", "note": "None up to 923 K in rev-vdW-DF2, r²SCAN+rVV10, optB88-vdW and RPBE. Near or below the simulated amounts of F* and N*, DFT's layers rebuild the face or react, so their saturation is unsure, and a real face may go on reacting."}, {"member": "Mo(321)", "note": "None up to 923 K in RPBE. With shared crowding, 748 K. At 400 °C rev-vdW-DF2 favours solid MoF3 after MoF6, by 0.12 eV an atom; and MoN after N2H4, by 0.17 eV an atom. The model keeps such atoms on top, for another dose to remove, so a real film may be less pure, or that solid. In the model all sites are alike, and each fragment and top has the best place that was found, so on this face every site can act as the step's edge, and the terraces have no paths of their own. Whether the film grows up to 400 °C in rev-vdW-DF2 is reversed if a metal atom can join or leave the film with one halogen, as at a kink. Near or below the simulated amounts of N*, DFT's layers rebuild the face or react, so their saturation is unsure, and a real face may go on reacting.", "rev-vdW-DF2": 673.0, "r²SCAN+rVV10": 748.0, "optB88-vdW": 723.0}, {"member": "β-Mo₂N(001)", "note": "None up to 923 K in rev-vdW-DF2, r²SCAN+rVV10, optB88-vdW and RPBE. On a nitride the model has only some of the states through which a real cycle may run, and the metal has to lose its halogens and organic ligands before it joins the film. That can decide the outcome, so a lack of growth may be false. In rev-vdW-DF2 a deposit of another composition grows at 625 to 650 °C, which doesn't count as the film. At 625 °C the solids gain 0.94 N for each Mo. Near or below the simulated amounts of N*, DFT's layers rebuild the face or react, so their saturation is unsure, and a real face may go on reacting."}], "agreement": {"margin": 25.0, "all methods": {"on_each_member's_sign": {"agree": 2, "disagree": 0}, "on_each_pair's_order": {"agree": 1, "disagree": 0}}, "r²SCAN+rVV10 against rev-vdW-DF2": {"on_each_member's_sign": {"agree": 2, "disagree": 0}, "on_each_pair's_order": {"agree": 1, "disagree": 0}, "mean_difference": 62.5, "mean_absolute_difference_as_percent_of_the_mean_size": 8.8, "mean_absolute_difference_in_changes_between_members_as_percent_of_their_mean_size": 33.3}, "optB88-vdW against rev-vdW-DF2": {"on_each_member's_sign": {"agree": 2, "disagree": 0}, "on_each_pair's_order": {"agree": 1, "disagree": 0}, "mean_difference": 37.5, "mean_absolute_difference_as_percent_of_the_mean_size": 5.3, "mean_absolute_difference_in_changes_between_members_as_percent_of_their_mean_size": 33.3}}}, {"quantity": "the width of the film's window of self-limited growth up to 400 °C, in K (25 for each temperature in it)", "methods_and_checks": ["Our own mean-field simulations of thermal ALD on one face of the film, every 25 °C from 50 to 650 °C, with rate constants from plane-wave DFT: rev-vdW-DF2's structures and vibrations, and each functional's single points. Doses are 10 Pa of the precursor for 2 s and 100 Pa of each co-reactant for 10 s. optB88-vdW is close kin to rev-vdW-DF2, and RPBE has no dispersion, which can give a molecule a false barrier to landing. The model has only the film's own surface and buries free carbon only where a quantity says so, so it can miss the decomposition that ends a real window. It assumes that by-products never return, so that an uphill cycle can run, that a dose of Si or B limits itself, and that just one layer of a compound film can react in a cycle, and mixes freely. It also assumes that H and a co-reactant's own species don't crowd the precursor's, though in DFT's layers they do. Many windows rest on that, so a note gives rev-vdW-DF2's value with shared crowding where it differs. Each cycle has its own list of steps, whose choice can change a carbon-bearing precursor's growth hundreds of times, and decide whether there is any. A full layer can jam, since a step's products need their whole size in it, which can give a false lack of growth. Growth can be very sensitive to those sizes: making one residue 7% smaller cut one cycle's a hundredfold, and giving fragments that differ only in H their own sizes, in place of one, moved some onsets by over 200 K, in several functionals alike. Growth counts as the film's where it's near its composition, the precursor doesn't go on depositing with its residues, and no one foreign solid stays favoured, with over one atom a nm² of its foreign elements on the face, through all the doses (in unlimited growth, the precursor's) of the last cycle, or of most of the last ones where they swing. One usually is after some dose, so a real film may be impure. Growth doesn't count as self-limited where a longer dose of the precursor, or of a co-reactant with Al or Zn, was found to raise the deposit steeply, to several layers. All four functionals put every checked deposition from a halide, a carbonyl or RuO4 too far uphill, by about half of its enthalpy's mean size, so a lack of growth, or etching, may be false even where they agree. This model missed our pass mark against published processes (70% of each outcome right, and temperatures within 50 K, better than guessing their median and 75% in order). So did an earlier version, whose cases guided its changes. It ran at its own doses, on flat faces, and is fitted to no case, but wasn't built blind to any. Growth counted, self-limited or not, at any temperature that the paper tried, unless one foreign solid stayed favoured. The figures are rev-vdW-DF2's. Its new cases are too few for a pass. Of 6 processes that grew the metal, it grew it in 3, but all of those are just old cases with one more dose. In 6 that grew an oxide or a nitride, it grew no metal, but nothing else either. For 7 precursors, its temperatures of decomposition were a mean 219 K from the published ones (42% of the absolute temperature; +162 K with its sign), or 120 K (23%; +40 K) if their carbon can become graphite, against 85 K for guessing their median. Many of the published ones are only upper bounds, and one is disputed. On the old cases, which are no test of the changes, it grew the metal in 19 of the 24 that did (RPBE in 4, and rev-vdW-DF2 in 2 if every adsorbate crowds every other), and wrongly in 3 of the 11 that didn't. It was off by 78 K (16%; +58 K) in 18 lowest reported temperatures of growth, against 47 K for guessing, and by 267 K (50%; +255 K) in 8 of decomposition, or 126 K (24%; +37 K) with graphite, against 86 K. Temperatures outside 50 to 650 °C count as those ends, and without graphite 9 of the 15 precursors didn't decompose below 650 °C. Most of the processes that grew the metal burn the ligands of Ru, Rh or Ir, and none confirms the model's growth from a chloride, or of a silicide or an aluminide. The model also missed our pass mark on published processes for Co, Cu, Ni, Pt, W and four nitrides, with no silicide or aluminide among them. They were listed beforehand, but the model was then changed after runs on closely related cycles, and a few weren't calculated. In rev-vdW-DF2 it grew the metal in 13 of 15 that did (7 if every adsorbate crowds every other, and 4 in RPBE), though two of those were only a Cu precursor's own decomposition. The count stayed at 13 until more of nitrogen's steps were added, which made it 14, but that came after these results had been seen, so the gain is no test. It grew the metal in just 2 of 12 more that had been set aside as poorer tests. It grew a conducting nitride in 2 of 10 that did, and only from 450 °C. Of 28 that gave an oxide, another nitride or nothing, it wrongly grew the conductor in 11 (4 with that crowding), and nothing in 14. With O₂ or O₃ as the only co-reactant, all 12 processes of Co, Cu, Ni and W really gave oxides, but it gave the metal in 7. It was off by a mean 122 K (23% of the absolute temperature; +89 K with its sign) in 11 lowest reported temperatures of growth, most of all on the nitrides, against 79 K for guessing their median. In 11 temperatures of decomposition, many only bounds and none on Cu or Ni, it was off by 264 K (51%; +264 K), or 135 K (26%; +84 K) with graphite, against 66 K. Those figures count as 650 °C the 2 that didn't grow below that, and the 7 that didn't decompose (1 with graphite)."], "members": [{"member": "Mo(110)", "note": "Up to 400 °C the film is etched as MoF4 in only some functionals (325 to 400 °C in RPBE), so that may be their error. Near or below the simulated amounts of NH* and N*, DFT's layers rebuild the face or react, so their saturation is unsure, and a real face may go on reacting.", "rev-vdW-DF2": 0.0, "r²SCAN+rVV10": 0.0, "optB88-vdW": 0.0, "RPBE": 0.0}, {"member": "Mo(111)", "note": "Near or below the simulated amounts of F* and N*, DFT's layers rebuild the face or react, so their saturation is unsure, and a real face may go on reacting.", "rev-vdW-DF2": 0.0, "r²SCAN+rVV10": 0.0, "optB88-vdW": 0.0, "RPBE": 0.0}, {"member": "Mo(321)", "note": "With shared crowding, 0 K. At 400 °C rev-vdW-DF2 favours solid MoF3 after MoF6, by 0.12 eV an atom; and MoN after N2H4, by 0.17 eV an atom. The model keeps such atoms on top, for another dose to remove, so a real film may be less pure, or that solid. In the model all sites are alike, and each fragment and top has the best place that was found, so on this face every site can act as the step's edge, and the terraces have no paths of their own. Whether the film grows up to 400 °C in rev-vdW-DF2 is reversed if a metal atom can join or leave the film with one halogen, as at a kink. Near or below the simulated amounts of N*, DFT's layers rebuild the face or react, so their saturation is unsure, and a real face may go on reacting.", "rev-vdW-DF2": 25.0, "r²SCAN+rVV10": 0.0, "optB88-vdW": 0.0, "RPBE": 0.0}, {"member": "β-Mo₂N(001)", "note": "On a nitride the model has only some of the states through which a real cycle may run, and the metal has to lose its halogens and organic ligands before it joins the film. That can decide the outcome, so a lack of growth may be false. In rev-vdW-DF2 a deposit of another composition grows at 625 to 650 °C, which doesn't count as the film. At 625 °C the solids gain 0.94 N for each Mo. Near or below the simulated amounts of N*, DFT's layers rebuild the face or react, so their saturation is unsure, and a real face may go on reacting.", "rev-vdW-DF2": 0.0, "r²SCAN+rVV10": 0.0, "optB88-vdW": 0.0, "RPBE": 0.0}], "agreement": {"margin": 25.0, "all methods but RPBE": {"on_each_member's_sign": {"agree": 0, "disagree": 0, "too_close_to_tell": 4}, "on_each_pair's_order": {"agree": 0, "disagree": 0, "too_close_to_tell": 6}}, "all methods": {"on_each_member's_sign": {"agree": 0, "disagree": 0, "too_close_to_tell": 4}, "on_each_pair's_order": {"agree": 0, "disagree": 0, "too_close_to_tell": 6}}, "r²SCAN+rVV10 against rev-vdW-DF2": {"on_each_member's_sign": {"agree": 0, "disagree": 0, "too_close_to_tell": 4}, "on_each_pair's_order": {"agree": 0, "disagree": 0, "too_close_to_tell": 6}, "mean_difference": -6.25, "mean_absolute_difference_as_percent_of_the_mean_size": null, "mean_absolute_difference_in_changes_between_members_as_percent_of_their_mean_size": null}, "optB88-vdW against rev-vdW-DF2": {"on_each_member's_sign": {"agree": 0, "disagree": 0, "too_close_to_tell": 4}, "on_each_pair's_order": {"agree": 0, "disagree": 0, "too_close_to_tell": 6}, "mean_difference": -6.25, "mean_absolute_difference_as_percent_of_the_mean_size": null, "mean_absolute_difference_in_changes_between_members_as_percent_of_their_mean_size": null}, "RPBE against rev-vdW-DF2": {"on_each_member's_sign": {"agree": 0, "disagree": 0, "too_close_to_tell": 4}, "on_each_pair's_order": {"agree": 0, "disagree": 0, "too_close_to_tell": 6}, "mean_difference": -6.25, "mean_absolute_difference_as_percent_of_the_mean_size": null, "mean_absolute_difference_in_changes_between_members_as_percent_of_their_mean_size": null}}}]}